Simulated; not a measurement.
{"title": "Ordered monolayers of R–SO₃H (R = dodecyl) on bare monoclinic ZrO₂(-111)", "method": "Plane-wave PAW DFT in VASP 6.6.1, at 0 K with no vibrations. rev-vdW-DF2 relaxed the structures, and r²SCAN+rVV10, optB88-vdW and BEEF-vdW are single points on those. The three vdW-DFs use VASP's recommended PAW datasets at 500 eV, and r²SCAN+rVV10 harder ones at 600 eV. The single points have real-space projectors, a dipole correction and on a metal a finer mesh of k-points than the relaxations. Smearing is Gaussian, of 0.15 eV on a metal and otherwise 0.03, and energies are extrapolated to none. At each density, rigid molecules with extended chains were packed from random starts, the learned potential PET-MAD-S with D3 relaxed and varied the best of those, and DFT relaxed the lowest few. The free molecule is the lowest of up to four conformers, with its chain extended. A second search on the potential began from the lowest arrangements of the heads and their protons that it had found with ethyl tails.", "known_errors": "This kind of calculation missed our marks against measured monolayers, each of which was compared at its measured density, or else at the one with the lowest energy per molecule. For 33 layers the change of work function was off by 0.5 to 0.6 eV (69 to 87%, by the functional), mostly too negative, which is about as poor as guessing one value. Only 8 of those were measured from a clean face, and there rev-vdW-DF2 was off by 0.4 eV (56%). The tilts of 22 were off by 23° (109%), mostly too large. The thicknesses of 13 were off by 18%, and the densities of 18 by 19%, both mostly too small. The energies are unchecked. A second, harder search of 55 random layers found a packing over 0.1 eV lower for 3 of them, by up to 0.3 eV (16%). It moved their changes of work function, which depend strongly on the packing, by about 0.14 eV (12%) on average, and by up to 1.6 eV. Finer k-points moved 16 layers' energies by at most 0.02 eV (0.3% on average). The layer is a perfect crystal with at most three molecules in its cell, on a flat face. So small a cell can space the heads unevenly, which overstates a layer's crowding. A real layer has disordered chains, domains and pinholes, and may rebuild the face, as thiolates do on Cu, Ag and Au by binding adatoms. The search started from the stated form of the head, with acidic protons free to move, so another form may be lower. No barrier to forming the layer, or to its falling apart, was calculated. The energies leave out the entropy that a gas loses on binding, and any solvent, so they don't by themselves say which density forms. ", "face": {"name": "bare monoclinic ZrO₂(-111)", "made": "The slab was cut from the bulk crystal, with 3 trilayers, of which the lowest is held. Its back is bare and relaxed. It keeps the lattice constants of r²SCAN+rVV10, and was relaxed again in each layer's own cell."}, "molecule": {"formula": "C₁₂H₂₆O₃S", "smiles": "OS(=O)(=O)CCCCCCCCCCCC", "R": "dodecyl"}, "equation": "R–SO₃H → RSO₃* + H*", "notation": "* marks what is on the face, and a negative energy is downhill from the clean face and the gas. The H* is on one of the face's anions. A tilt is from the face's normal, and the thickness runs from the clean face's highest atom to each molecule's highest, both other than H, and is averaged over the cell's molecules. The change of work function is that of the vacuum level over the face, against that under the slab. It leaves out band bending.", "layers": [{"molecules_per_nm²": 4.51, "area_per_molecule_Å²": 22.2, "molecules_in_the_cell": 2, "k_points": "3×3", "energy_of_the_equation_per_molecule_eV": {"rev-vdW-DF2": -3.1, "r²SCAN+rVV10": -3.42, "optB88-vdW": -3.65, "BEEF-vdW": -2.34}, "energy_per_area_in_rev-vdW-DF2_eV_per_nm²": -14.0, "change_of_work_function_eV": {"rev-vdW-DF2": -0.44, "r²SCAN+rVV10": -0.35, "optB88-vdW": -0.43, "BEEF-vdW": -0.31}, "tilt_of_each_tail_degrees": [38, 40], "thickness_Å": 14.3, "gauche_bonds_within_the_cell's_tails": 0, "each_molecule's_bonds_to_the_face_Å": ["O–Zr 2.19, O–Zr 2.32", "O–Zr 2.10"], "packings_relaxed_with_the_potential": 476, "DFT's_other_packings_above_it_eV_per_molecule": [0.12]}, {"molecules_per_nm²": 2.25, "area_per_molecule_Å²": 44.3, "molecules_in_the_cell": 1, "k_points": "3×3", "energy_of_the_equation_per_molecule_eV": {"rev-vdW-DF2": -3.86, "r²SCAN+rVV10": -4.19, "optB88-vdW": -4.39, "BEEF-vdW": -3.29}, "energy_per_area_in_rev-vdW-DF2_eV_per_nm²": -8.7, "change_of_work_function_eV": {"rev-vdW-DF2": -1.08, "r²SCAN+rVV10": -1.06, "optB88-vdW": -1.08, "BEEF-vdW": -0.99}, "tilt_of_each_tail_degrees": [67], "thickness_Å": 8.0, "gauche_bonds_within_the_cell's_tails": 0, "each_molecule's_bonds_to_the_face_Å": ["O–Zr 2.23, O–Zr 2.26"], "packings_relaxed_with_the_potential": 236, "DFT's_other_packings_above_it_eV_per_molecule": [0.06, 0.22]}], "between_the_densities": {"molecules_per_nm²_with_the_lowest_energy_per_molecule": {"rev-vdW-DF2": 2.25, "r²SCAN+rVV10": 2.25, "optB88-vdW": 2.25, "BEEF-vdW": 2.25}, "one_density_is_within_0.05_eV_of_the_lowest_in_every_method": true, "energy_of_each_added_molecule_eV": {"from 2.25 to 4.51 per nm²": {"rev-vdW-DF2": -2.3, "r²SCAN+rVV10": -2.6, "optB88-vdW": -2.9, "BEEF-vdW": -1.4}}, "note": "An added molecule's energy is a small difference between two layers, which magnifies their errors several times."}, "structure_of_one_layer": {"molecules_per_nm²": 4.51, "cell_Å": [[6.32, 3.705, 0.0], [-5.65, 3.705, 0.0], [0.0, 0.0, 48.0]], "atoms_Å": ["O -3.97 3.23 1.00 held", "O 5.03 4.15 1.45 held", "O -1.21 4.24 1.54 held", "Zr -2.44 2.35 1.90 held", "O 2.58 4.36 1.93 held", "Zr 3.83 2.60 2.15 held", "Zr 0.66 3.83 2.43 held", "O 1.80 2.03 2.14 held", "Zr 0.59 0.35 2.43 held", "O 0.23 5.85 2.95 held", "O -0.56 2.26 3.15 held", "O -3.38 3.10 3.50 held", "O 3.75 2.93 4.14", "O 1.04 3.89 4.53", "O 0.26 0.31 4.75", "Zr -0.11 5.77 5.07", "O -1.39 4.17 5.30", "Zr -0.27 2.30 5.33", "Zr -3.36 3.55 5.51", "O -2.23 1.72 5.53", "Zr 2.82 3.86 5.77", "O 1.82 1.86 6.13", "O 1.65 5.68 6.30", "O 4.57 3.00 6.64", "O -0.31 2.63 7.40", "O -3.04 3.49 7.75", "O 2.52 3.80 7.90", "Zr 1.46 1.72 8.25", "O 0.21 0.13 8.59", "Zr 1.96 5.72 8.53", "Zr 4.51 3.23 8.69", "O 0.01 5.15 8.55", "Zr -1.24 3.62 9.01", "O -2.32 1.57 9.50", "O -2.39 5.43 9.26", "O 0.58 2.78 9.81", "O -4.84 4.39 11.43", "S -5.47 3.08 11.46", "O -4.65 2.07 10.70", "O -6.87 3.08 10.93", "C -5.50 2.54 13.17", "C -6.22 3.61 14.00", "C -6.17 3.45 15.52", "C -6.88 4.66 16.15", "C -6.94 4.71 17.68", "C -7.67 5.96 18.17", "C -7.79 6.10 19.69", "C -8.53 7.37 20.12", "C -8.66 7.54 21.63", "C -9.40 8.82 22.04", "C -9.54 9.00 23.55", "C -10.29 10.27 23.94", "H -5.95 1.53 13.19", "H -4.43 2.44 13.41", "H -7.27 3.68 13.68", "H -5.79 4.59 13.75", "H -5.12 3.40 15.87", "H -6.65 2.51 15.85", "H -6.38 5.58 15.79", "H -7.90 4.72 15.75", "H -5.92 4.68 18.11", "H -7.46 3.81 18.07", "H -8.69 5.98 17.72", "H -7.16 6.86 17.76", "H -6.78 6.09 20.14", "H -8.31 5.21 20.10", "H -8.02 8.25 19.70", "H -9.54 7.37 19.66", "H -7.66 7.54 22.09", "H -9.18 6.66 22.06", "H -8.88 9.69 21.61", "H -10.41 8.82 21.58", "H -10.06 8.12 23.98", "H -8.53 9.00 24.01", "H -11.31 10.28 23.53", "H -10.37 10.38 25.03", "H -9.78 11.17 23.55", "O -0.20 3.17 13.03", "S -1.56 3.26 12.52", "O -2.37 2.05 12.63", "O -1.58 3.73 11.08", "C -2.39 4.62 13.32", "C -2.48 4.52 14.84", "C -3.23 5.75 15.35", "C -3.35 5.84 16.87", "C -4.09 7.10 17.29", "C -4.23 7.27 18.80", "C -4.98 8.55 19.19", "C -5.12 8.75 20.70", "C -5.86 10.03 21.07", "C -6.01 10.23 22.58", "C -6.75 11.52 22.94", "C -6.90 11.74 24.45", "H -1.83 5.52 13.00", "H -3.38 4.68 12.85", "H -1.46 4.46 15.28", "H -3.00 3.59 15.13", "H -4.24 5.77 14.90", "H -2.73 6.66 14.98", "H -3.87 4.94 17.26", "H -2.34 5.82 17.33", "H -5.10 7.10 16.83", "H -3.58 7.98 16.87", "H -3.23 7.28 19.27", "H -4.75 6.40 19.23", "H -5.98 8.54 18.72", "H -4.45 9.43 18.75", "H -5.64 7.87 21.13", "H -4.12 8.75 21.16", "H -6.87 10.02 20.60", "H -5.34 10.90 20.63", "H -6.54 9.37 23.02", "H -5.01 10.24 23.05", "H -6.23 12.38 22.49", "H -7.75 11.50 22.47", "H -5.92 11.80 24.94", "H -7.44 12.68 24.66", "H -7.46 10.92 24.92", "H -2.37 1.54 10.49", "H 0.64 2.39 10.71"]}, "run_times": ["rev-vdW-DF2 relaxation of a molecule in VASP, with the learned potential PET-MAD-S choosing the steps, 3 runs (42 atoms): 428 to 532 s each on 32 vCPUs (AMD EPYC, Intel Xeon).", "single points of a molecule in VASP, in rev-vdW-DF2, optB88-vdW, BEEF-vdW (42 atoms): 502 s on 32 vCPUs (AMD EPYC).", "single points of a molecule in VASP, in r²SCAN+rVV10 (42 atoms): 347 s on 32 vCPUs (AMD EPYC).", "search over packings with the learned potential PET-MAD-S and D3, 6 runs (60 to 120 atoms): 630 to 1,268 s each on 32 vCPUs (AMD EPYC, Intel Xeon).", "rev-vdW-DF2 relaxation in VASP, with the learned potential PET-MAD-S choosing the steps, 5 runs (78 to 120 atoms): 614 to 1,720 s each on 32 vCPUs (AMD EPYC, Intel Xeon).", "rev-vdW-DF2 relaxation in VASP, with the learned potential PET-MAD-S choosing the steps, 3 runs (36 atoms): 1,030 to 1,093 s each on 16 vCPUs (AMD EPYC).", "single points in VASP, in rev-vdW-DF2, optB88-vdW, BEEF-vdW, 2 runs (78 to 120 atoms): 518 to 627 s each on 32 vCPUs (AMD EPYC, Intel Xeon).", "single points in VASP, in r²SCAN+rVV10, 3 runs (36 to 120 atoms): 683 to 1,197 s each on 32 vCPUs (AMD EPYC).", "single points in VASP, in rev-vdW-DF2, with spin, 2 runs (78 to 120 atoms): 946 to 1,108 s each on 32 vCPUs (AMD EPYC, Intel Xeon).", "single points in VASP, in rev-vdW-DF2, optB88-vdW, BEEF-vdW (36 atoms): 792 s on 16 vCPUs (AMD EPYC).", "search over packings with the learned potential PET-MAD-S and D3, 6 runs (48 to 78 atoms): 220 to 403 s each on 16 vCPUs (AMD EPYC, Intel Xeon)."]}